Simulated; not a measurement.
{"series": "Adsorption of SiH2Cl2 on NHx-ended silicon nitride", "what_changes": "its form and face", "about": "These values are gathered from the members' own records, and the series may have further members that aren't given here. A pair of members is compared in the methods that have both. The methods disagree on it if two put it in opposite orders, each by more than any stated margin, and it's otherwise too close to tell if one is within that margin. Signs are counted likewise. A percentage is null where the mean size is within the margin. Agreement between methods doesn't show that they're right.", "quantities": [{"quantity": "adsorption energy, in eV", "methods_and_checks": ["Plane-wave PAW DFT, with one adsorbate in a periodic slab's cell. A learned potential proposed the poses, r²SCAN+rVV10 relaxed the best, and the other functionals took its lowest structure, which they relaxed again on metals and left as it was elsewhere, so another form may be lower in them. Each value is for the lowest structure found in which the adsorbate stays whole, counted from the clean slab and the free adsorbate, and is negative for binding. A member that reacted in every start, or in effect in its lowest structure, is missing. Reactions weren't searched for and no barrier was calculated, so a member with no remark on a lower product may be only metastable too. Members can also differ in their cell, as each one's coverage shows, and unlike surfaces in their slab's thickness and in how fully they're ended."], "members": [{"member": "β-Si₃N₄(0001) with 6.0 NH₂ and 6.0 NH per nm²", "note": "0.7 per nm²; no bond to the surface; its class is unchecked against measurements", "r²SCAN+rVV10": -0.57, "rev-vdW-DF2": -0.46, "RPBE-D3": -0.57, "HSE06-D3": -0.66, "ωB97M-V": -0.65}, {"member": "β-Si₃N₄(10-10) with 4.5 NH₂ and 4.5 NH per nm²", "note": "0.8 per nm²; Si bonded to the surface's N at 2.02 Å; its class is unchecked against measurements", "r²SCAN+rVV10": -0.91, "rev-vdW-DF2": -0.84, "RPBE-D3": -0.8, "HSE06-D3": -1.12, "ωB97M-V": -0.94}, {"member": "amorphous Si₃N₄ with 4.3 NH₂ and 4.3 NH per nm²", "note": "0.9 per nm²; Si bonded to the surface's N at 2.06 Å, hydrogen-bonded; counted from a metastable form of the clean slab; its class is unchecked against measurements", "r²SCAN+rVV10": -0.9, "rev-vdW-DF2": -0.84, "RPBE-D3": -0.88, "HSE06-D3": -1.11, "ωB97M-V": -0.95}], "agreement": {"margin": 0.05, "all methods": {"on_each_member's_sign": {"agree": 3, "disagree": 0}, "on_each_pair's_order": {"agree": 2, "disagree": 0, "too_close_to_tell": 1}}, "rev-vdW-DF2 against r²SCAN+rVV10": {"on_each_member's_sign": {"agree": 3, "disagree": 0}, "on_each_pair's_order": {"agree": 2, "disagree": 0, "too_close_to_tell": 1}, "mean_difference": 0.08, "mean_absolute_difference_as_percent_of_the_mean_size": 10.1, "mean_absolute_difference_in_changes_between_members_as_percent_of_their_mean_size": 14.7}, "RPBE-D3 against r²SCAN+rVV10": {"on_each_member's_sign": {"agree": 3, "disagree": 0}, "on_each_pair's_order": {"agree": 2, "disagree": 0, "too_close_to_tell": 1}, "mean_difference": 0.0433, "mean_absolute_difference_as_percent_of_the_mean_size": 5.5, "mean_absolute_difference_in_changes_between_members_as_percent_of_their_mean_size": 32.4}, "HSE06-D3 against r²SCAN+rVV10": {"on_each_member's_sign": {"agree": 3, "disagree": 0}, "on_each_pair's_order": {"agree": 2, "disagree": 0, "too_close_to_tell": 1}, "mean_difference": -0.17, "mean_absolute_difference_as_percent_of_the_mean_size": 21.4, "mean_absolute_difference_in_changes_between_members_as_percent_of_their_mean_size": 35.3}, "ωB97M-V against r²SCAN+rVV10": {"on_each_member's_sign": {"agree": 3, "disagree": 0}, "on_each_pair's_order": {"agree": 2, "disagree": 0, "too_close_to_tell": 1}, "mean_difference": -0.0533, "mean_absolute_difference_as_percent_of_the_mean_size": 6.7, "mean_absolute_difference_in_changes_between_members_as_percent_of_their_mean_size": 14.7}}}]}